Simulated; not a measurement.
{"formula": "K2BaPa2O7", "space_group": "I4/mmm", "property": "Bader charges", "method": {"name": "r²SCAN, with Bader's analysis of the density", "program": "our DFT code", "known_error": "In our tests on over 100 crystals, our DFT code's and VASP's mean charges of an element differed by 0.01 e in the median, and by about 0.3 e at most, in perchlorates, where our DFT code's match a calculation with all the electrons."}, "notes": ["A Bader charge is not an oxidation state: in a salt it's usually smaller, and in an alloy it also counts how the atoms share the space.", "Our own script averages the atoms' charges, and gives any maximum of the density on a bond between two like atoms of a non-metal or metalloid to those atoms.", "The values leave out spin–orbit coupling.", "The remaining notes are on the crystal's structure and ground state.", "Few compounds of Pa have been made, so a missing competing phase is likelier than usual.", "Where empty 5f levels set the gap, that in r²SCAN can be far narrower than a hybrid functional's, and we haven't tested it against measurement.", "With spin–orbit coupling a gap in r²SCAN is usually too narrow, so it needn't be nearer the real one than the gap without."], "structure": {"cell": {"a": 4.407, "c": 22.429}, "sites": [["K", "4e", 0, 0, 0.1946], ["Ba", "2a", 0, 0, 0], ["Pa", "4e", 0, 0, 0.4007], ["O", "2b", 0, 0, 0.5], ["O", "4e", 0, 0, 0.3111], ["O", "8g", 0, 0.5, 0.0884]], "relaxed_in": "r²SCAN", "starting_structure": "a guess, made by putting other elements into another crystal's structure, and relaxing or resizing it with learned potentials"}, "values": {"mean_charges_e": {"K": 0.86, "Ba": 1.6, "Pa": 2.91, "O": -1.31}, "mean_basin_volumes_Å3": {"K": 21.6, "Ba": 23.5, "Pa": 15.7, "O": 16.9}}, "ground_state": {"method": "r²SCAN", "program": "our DFT code", "energy_above_hull_meV_per_atom": 0, "magnetic_order": "none"}, "run_times": {"this_property": ["Our DFT code, r²SCAN single point with Bader charges (12 atoms, 243 k-points): 38 s on 4 vCPUs (Intel Xeon)."]}}